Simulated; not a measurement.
{"reaction": "MoO2Cl2 + H2 → Mo(OH)2Cl2", "what": "[3+2] addition in the gas: the H–H bond of H2 splits between two oxo ligands, which reduces the Mo.", "about": "One reaction of two uncharged molecules in the gas. The first is a precursor for atomic layer or chemical vapour deposition, a fragment of one or the product of its earlier exchanges, and the other a co-reactant, etchant, by-product or radical that it may meet. Such reactions run where doses overlap, and are only analogues of those on a surface. The reaction was listed by rule, so the same pair may react faster in another way, and its molecules may never have been made. Each is taken as a monomer, though some, such as BH3 and many of Al's, dimerise. Formulas show which atoms are joined, and no multiple bonds.", "method": {"program": "PySCF 2.15.1, in Gaussian basis sets with density fitting. Elements beyond Kr have scalar-relativistic core potentials, and lighter ones no relativity.", "search": "The learned potential OrbMol-v2 searched each molecule's shapes, conformers and spins. It sought the path from random guesses with the bonds half made, and by drawing the free molecules together, and followed each saddle down on both sides. Isomers of one complex are taken to interconvert freely.", "structures": "The lowest few forms of each molecule and the lowest path's saddles were relaxed in ωB97X-D3(BJ), in def2-TZVP with def2-SVP on C and H. So were that path's intermediates, and the reactants' complex and the deepest one where the potential binds them by over 34 kJ/mol, in one whole spin. That functional also gave the harmonic vibrations (by finite differences), the dipoles, the Mayer bond orders and the Hirshfeld charges, whose free atoms are spherical, spin-restricted Hartree–Fock ones.", "energies": "Single points on those structures in def2-TZVPD, with no counterpoise correction. ωB97M-V is the main method, and each molecule has the spin that is lowest in it. Open shells are unrestricted, and so is a singlet saddle, pair's complex or molecule with a partly filled d shell, where ωB97X-D3(BJ) finds that lower. Those states were tested for stability only in that functional, from which the others start. The d⁰ molecules of Cr, Ru and Os were tested too, unless a doubt says otherwise, but are taken as open shells only where all four functionals prefer that by 8 kJ/mol or more, since exact exchange favours it. Other singlet molecules are restricted and untested. r²SCAN has no exact exchange, and usually puts barriers too low. Spin–orbit coupling is left out, but for the levels of free O, OH and halogen atoms, which are from separate first-order PBE0 runs in our DFT code.", "CCSD(T)": "On restricted Hartree–Fock orbitals with a frozen core, in def2-TZVPP, plus MP2's change on going to def2-QZVPP. It isn't extrapolated to a complete basis. Transition metals' outer s and p shells, and the d shells of Ga to Br and In to I, are correlated in these valence bases with no counterpoise correction, which overbinds their saddles and complexes (by up to 26 kJ/mol, or 39%, in a few tests in MP2).", "thermal_terms": "Ideal gases at 1 bar, of rigid rotors with unscaled harmonic vibrations, each in one conformer. The entropy of modes under about 100 cm⁻¹ is damped by Grimme's formula. All the methods share these terms.", "rates": "Transition-state theory from the free reactants over each saddle, with Eckart's tunnelling. That is in series with their meeting, as hard spheres 5 Å across, and with the products' parting, by detailed balance with such a meeting (or for a single product, with its falling apart at kT/h). They're forward rates, in the limit of high pressure, with any complex in a steady state. An error of 10 kJ/mol changes one eightfold at 300 °C. The shared entropies' error can be tenfold too, and isn't in the spread."}, "known_errors": ["Against measurements on small molecules, ωB97M-V missed three of our five marks. Its reaction enthalpies are off by 7 kJ/mol on average (8%) in 27 cases with no transition metal, which passed, and by 20 (24%) in 14 with one, which missed. Its 16 rates of abstraction are off threefold on average, which passed. Its 12 other rates are off twentyfold, and their changes between like cases by 106%, which missed. The worst are its only two of transition metals: Ti(NMe2)4 with NH3 is ten million times too slow, for no known reason, and Fe(CO)4 with H2, which changes spin, 20,000 times too fast. Its 20 activation energies are off by 7 kJ/mol (42%), which missed. In that order CCSD(T), which lacks that Ti case, is off by 6%, 16%, elevenfold, eightfold and 21%. Four more cases have no calculated rate. Nearly all the rates are of silanes and germanes, and none is of Mo, W, Ru, Rh or Ir, nor of an exchange between centres, a silylation, an addition to an oxo or a transfer of O.", "In 47 random cases with a rate, most of them small, a separate search from other random starts gave one over ten times higher in 1 (2%), by 300,000 times, and over ten times lower in 2.", "DFT refines only the potential's lowest saddle for a stage, unless that fails. "], "molecules": {"MoO2Cl2": {"spin": "singlet", "charges_e": ["Mo +0.89"], "dipole_D": 1.02, "symmetry_number": 2}, "H2": {"spin": "singlet", "reacting_bonds": ["H–H 0.76 Å, order 1.00"], "dipole_D": 0.0, "symmetry_number": 2}, "Mo(OH)2Cl2": {"spin": "triplet", "other_spins_over_it_kJ_mol": {"singlet, as one determinant that mixes spins (⟨S²⟩ is 1.00 in ωB97M-V), so the pure spin's gap can be twice this": {"ωB97M-V": 36.2, "PW6B95-D3(BJ)": 33.1, "PBE0-D3(BJ)": 35.9, "r²SCAN-D4": 42.4}}, "reacting_bonds": ["H–O 0.97 Å, order 0.94"], "charges_e": ["Mo +0.76"], "dipole_D": 1.9, "symmetry_number": 1}}, "the_parted_bond_in_the_product": "H–H 4.20 Å, order 0.00", "reaction_enthalpy_at_298_K_kJ_mol": {"ωB97M-V": -10.2, "PW6B95-D3(BJ)": 13.1, "PBE0-D3(BJ)": 3.8, "r²SCAN-D4": 56.9, "CCSD(T)": 51.6, "range": "67.1 kJ/mol, 247% of their mean size", "signs": "differ"}, "of_which_zero_point_kJ_mol": 25.1, "reaction_entropy_at_298_K_J_mol_K": -87.1, "ωB97M-V_reaction_free_energy_at_1_bar_kJ_mol": {"100 °C": 22.6, "200 °C": 31.8, "300 °C": 41.0, "400 °C": 50.3}, "paths": [{"whole_spin": "singlet", "tries": 192, "path": "The lowest found. A lower one may exist.", "stages": [{"saddle_between": "the reactants' complex and the product, by descents in DFT", "imaginary_mode_cm-1": "2041i", "enthalpy_over_the_free_reactants_at_298_K_kJ_mol": {"ωB97M-V": 210.5, "PW6B95-D3(BJ)": 205.5, "PBE0-D3(BJ)": 190.9, "r²SCAN-D4": 194.5, "CCSD(T)": 206.4, "range": "19.6 kJ/mol, 10% of their mean size", "signs": "agree"}, "of_which_zero_point_kJ_mol": 8.2, "entropy_at_298_K_J_mol_K": -126.8, "parting": ["H–H 1.07 Å, order 0.42"], "forming": ["H–O 1.27 Å, order 0.45", "H–O 1.27 Å, order 0.45"], "other_bonds_between_the_two": ["Mo–H 2.40 Å, order 0.18", "Mo–H 2.40 Å, order 0.18"], "charge_on_the_first_reactants_atoms_e": -0.1, "structure_Å": "Mo 0.00 0.00 0.00; Cl 0.36 1.06 1.94; Cl -1.97 0.14 -1.04; O 1.31 0.28 -1.11; O 0.53 -1.65 0.09; H 1.54 -1.71 -0.68; H 1.88 -0.84 -1.22"}]}, {"whole_spin": "triplet", "tries": 240, "path": "None was found, which doesn't show that the reaction is slow."}], "rates": {"whole_spin": "singlet", "caution": "Some of these results are doubtful; see the notes after them.", "°C": [100, 200, 300, 400], "log10_rate_constant_cm3_per_molecule_and_s": {"ωB97M-V": [-39.9, -35.1, -31.4, -28.7], "PW6B95-D3(BJ)": [-39.3, -34.6, -30.9, -28.3], "PBE0-D3(BJ)": [-37.3, -33.0, -29.6, -27.2], "r²SCAN-D4": [-38.0, -33.4, -30.0, -27.4], "CCSD(T)": [-39.6, -34.7, -31.0, -28.4], "range": [2.6, 2.1, 1.8, 1.5]}, "ωB97M-V_log10_chance_per_collision": [-31.1, -26.3, -22.7, -20.0], "ωB97M-V_limited_at_300_°C_by": "a saddle", "ωB97M-V_tunnelling_factor_at_the_highest_saddle": [450.0, 12.0, 4.1, 2.6], "notes_on_the_results": {"caution": ["The triplet path has no rate, and may lie lower, so the real rate may be far higher than the one given."]}}, "doubts": ["A single product has to lose its energy in collisions, so at a reactor's low pressure the rate can be far lower, or the product may fall apart in another way.", "Some of these results are doubtful; see the notes after them."], "notes_on_the_results": {"doubts": ["The rate is the singlet path's, which the products in their lowest spins can reach only by a change of spin. That crossing wasn't calculated, and can make it far slower, unless they can first form in that spin at little cost.", "The triplet path has no rate, and may lie lower, so the real rate may be far higher than the one given."]}, "run_times": ["search over shapes, conformers and spins, with the learned potential OrbMol-v2, 3 runs (2 to 7 atoms): 12 to 47 s each on 4 vCPUs (AMD EPYC, Intel Xeon).", "ωB97X-D3(BJ) relaxations and vibrations, and single points in four functionals, in PySCF (5 atoms): 182 s on 8 vCPUs (Intel Xeon).", "ωB97X-D3(BJ) relaxations and vibrations, and single points in four functionals, in PySCF (2 atoms): 8 s on 4 vCPUs (AMD EPYC).", "ωB97X-D3(BJ) relaxations and vibrations, and single points in four functionals, in PySCF (7 atoms): 3,846 s on 16 vCPUs (AMD EPYC).", "search for a reaction's path, with the learned potential OrbMol-v2, 4 runs (7 atoms): 114 to 224 s each on 16 vCPUs (AMD EPYC, Intel Xeon).", "ωB97X-D3(BJ) saddle search and vibrations, and single points in four functionals, in PySCF (7 atoms): 524 s on 8 vCPUs (Intel Xeon).", "CCSD(T) in a triple-zeta basis, and MP2 in that and a quadruple-zeta one, in PySCF, 2 runs (5 to 7 atoms): 304 to 518 s each on 8 vCPUs (AMD EPYC).", "CCSD(T) in a triple-zeta basis, and MP2 in that and a quadruple-zeta one, in PySCF (2 atoms): 4 s on 4 vCPUs (AMD EPYC).", "CCSD(T) in a triple-zeta basis, and MP2 in that and a quadruple-zeta one, in PySCF (7 atoms): 1,954 s on 16 vCPUs (AMD EPYC)."]}